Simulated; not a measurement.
{"formula": "VTc2O9", "space_group": "Cmc2_1", "property": "altermagnetism and spin splitting", "method": {"name": "r²SCAN+rVV10", "program": "dft", "known_error": "Its classing of a given order agreed with a second analysis for all 137 antiferromagnets in our tests, so it is as sure as the calculated order and structure."}, "notes": ["In the calculated order, spins are parallel out to 5.52 Å, and opposed in all of the V–V pairs at 5.58 Å and in half at 6.45 Å. The real crystal's pattern can be another.", "The remaining notes are on the crystal's structure and ground state.", "Without a U, the gap in r²SCAN+rVV10 of a compound with moments on an open d shell can be several times too narrow.", "r²SCAN+rVV10 can choose the wrong magnetic order, or give one to a crystal that really has none."], "structure": {"cell": {"a": 5.58, "b": 14.423, "c": 8.75}, "sites": [["V", "4a", 0, 0.1169, 0], ["Tc", "4a", 0, 0.2242, 0.4192], ["Tc", "4a", 0, 0.4745, 0.0934], ["O", "4a", 0, 0.0659, 0.8423], ["O", "4a", 0, 0.1295, 0.5309], ["O", "4a", 0, 0.1926, 0.2317], ["O", "4a", 0, 0.3997, 0.242], ["O", "4a", 0, 0.4161, 0.9265], ["O", "8b", 0.2447, 0.212, 0.9634], ["O", "8b", 0.2517, 0.4536, 0.6052]], "relaxed_in": "r²SCAN+rVV10", "starting_structure": "a guess, made by putting other elements into another crystal's structure, and relaxing or resizing it with learned potentials"}, "values": {"is_altermagnet": false, "largest_spin_moment_within_a_sphere_μB": 0.52, "best_other_order_less_best_altermagnet_meV_per_magnetic_atom": -27}, "ground_state": {"method": "r²SCAN+rVV10", "program": "dft", "energy_above_hull_meV_per_atom": 8, "magnetic_order": "antiferromagnetic"}, "notes_on_the_results": {"notes": ["It isn't an altermagnet, since a translation takes one spin's atoms to the other's, which makes the two spins' bands the same at every k-point. Of the orders that were searched, the best altermagnet lies 27 meV per V higher. That compares the best order of each sort on the structure and k-points of the search's rougher runs, and so leaves out what each gains by relaxing."]}}